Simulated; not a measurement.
{"formula": "GdSiO", "space_group": "R-3m", "property": "magnetic ground state among collinear orders", "method": {"name": "r²SCAN", "program": "dft", "known_error": "On compounds whose moments are Gd's in our tests, it told rightly whether a magnet has a net moment or is an antiferromagnet in 74 of 88, and gave a net moment to 14 of the 68 antiferromagnets. Its competing phases and elements may have used one too. Put on one zero, their energies agreed within 0.13 meV per atom in nine of ten, but about one magnetic run in fifty ended in another state."}, "notes": ["The moments are spins alone, and a site's is that within a sphere whose radius is about 0.4 of its atom's shortest bond."], "caution": "Some of these results are doubtful; see the notes after them.", "values": {"magnetic_order": "antiferromagnetic", "kind_of_order_is_decided_in_this_method": true, "net_moment_μB_per_formula_unit": 0.0, "site_moments_μB": {"Gd": [6.84, -6.84]}, "list_of_orders": [{"order": "the ground state's order (spins opposed in 2/3 of the Gd–Gd pairs at 3.67 Å and 2/3 at 5.95 Å)", "energy_meV_per_magnetic_atom": -7.9}, {"order": "spins opposed in 2/3 of the Gd–Gd pairs at 3.67 Å and 1/3 at 5.95 Å", "energy_meV_per_magnetic_atom": -7.3}, {"order": "spins opposed in 1/3 of the Gd–Gd pairs at 3.67 Å and 2/3 at 5.95 Å", "energy_meV_per_magnetic_atom": -7.1}, {"order": "spins opposed in all of the Gd–Gd pairs at 3.67 Å and all at 5.95 Å", "energy_meV_per_magnetic_atom": -6.9}, {"order": "parallel spins", "energy_meV_per_magnetic_atom": 0}]}, "structure": {"cell": {"a": 3.823, "c": 25.344}, "sites": [["Gd", "6c", 0, 0, 0.2244], ["Si", "6c", 0, 0, 0.3523], ["O", "6c", 0, 0, 0.1316]], "relaxed_in": "r²SCAN", "starting_structure": "a guess, made by putting other elements into another crystal's structure, and relaxing or resizing it with learned potentials"}, "ground_state": {"method": "r²SCAN", "program": "dft", "energy_above_hull_meV_per_atom": 0}, "notes_on_the_results": {"notes": ["By their coarse meshes of k-points, the list's energies can be several meV off.", "Spins are opposed in 2/3 of the Gd–Gd pairs at 3.67 Å and in 2/3 at 3.82 Å. The spins form alternating (110) layers, 1.9 Å apart.", "This is the lowest state found from eight collinear starts. The list's distances and energies, per Gd, are from rougher runs with fewer k-points, on the structure relaxed from parallel spins. With the full k-points, and relaxed only where that promised a gain, this state lies 7.9 meV per Gd below parallel spins. Relaxing this order promised next to no gain, so its structure is the one to which the parallel start relaxed. The list leaves out further states, from −6.5 up.", "At its size, the gap in r²SCAN is typically 20 to 40% too narrow, by our tests, and can be under half the real one."]}}